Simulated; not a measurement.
{"series": "Nb clusters on bare RuAl(110)", "what_changes": "the number of atoms", "about": "These values are gathered from the members' own records, and the series may have further members that aren't given here. A pair of members is compared in the methods that have both. The methods disagree on it if two put it in opposite orders, each by more than any stated margin, and it's otherwise too close to tell if one is within that margin. Signs are counted likewise. A percentage is null where the mean size is within the margin. Agreement between methods doesn't show that they're right.", "quantities": [{"quantity": "binding of the last atom, against a lone adatom, in eV", "methods_and_checks": ["Slab DFT in our DFT code, on the lowest flat and heaped clusters that a search with learned potentials and DFT found. Each semilocal method relaxed those, and any hybrid's or VASP's values are single points. A positive binding is a gain. One that breaks or much stretches a bond of the slab counts as reacted, and is used only where no other was found, or where most clusters react. A cluster is heaped if an atom sits on top of others, or stands over 1.2 Å above one and clearly further from the slab, so an upright one counts. Any other is called flat, and can be tilted, puckered or even three-dimensional. Either may be a saddle. This method missed our own marks against measurements. In r²SCAN+rVV10, dimers' binding on metals had a median error of 47% (0.09 eV; always guessing the measured median gives 34%), too strong in 6 of 14, with the right sign in 10 of 11 changes over 0.1 eV. Lone atoms' binding, nearly all on metals, had a median error of 26% (0.53 eV; always guessing the measured median gives 15%), too strong in 21 of 26, with the right sign in 48 of 62 changes over 0.1 eV. Whether the flat cluster of six is the lower gave the observed wetting in 50 of 59 pairs, and wrongly said 'wets' in 9 and 'does not wet' in 0, while guessing that metals alone are wetted gets 50. No nitride, silica or passivated face was among these. The search can miss a form's lowest cluster, and the slab, its mesh or a sheet's cell can be too small. A search of twice the effort from another seed, on 25 random pairs whose surface mostly stays intact, ended over 0.1 eV lower for 8 of 129 structures and as much higher for 1 (by at most 1.2 eV, or 11% of that one's binding against free atoms). It found 6 forms that the first hadn't, and missed 3. With a denser mesh (and a metal one layer thicker) or a wider sheet, the binding per atom of 12 clusters of four against free atoms moved by at most 0.09 eV (2%). Heaped less flat moved by at most 0.11 eV (10% of its mean size), but for one case whose new search missed the lowest heap, by 2.0 eV."], "members": [{"member": "2 atoms", "note": "Its own record lists doubts.", "PBEsol": -0.48, "RPBE": -0.49}, {"member": "3 atoms", "note": "Its own record lists doubts.", "PBEsol": 0.07, "RPBE": 0.35}, {"member": "4 atoms", "note": "Its own record lists doubts.", "PBEsol": 0.16, "RPBE": 0.13}, {"member": "5 atoms", "note": "Its own record lists doubts.", "PBEsol": 0.28, "RPBE": 0.23}, {"member": "6 atoms", "note": "Its own record lists doubts.", "PBEsol": -0.04, "RPBE": 0.13}]}, {"quantity": "energy per atom over the bulk metal, in eV", "methods_and_checks": ["Slab DFT in our DFT code, on the lowest flat and heaped clusters that a search with learned potentials and DFT found. Each semilocal method relaxed those, and any hybrid's or VASP's values are single points. A positive binding is a gain. One that breaks or much stretches a bond of the slab counts as reacted, and is used only where no other was found, or where most clusters react. A cluster is heaped if an atom sits on top of others, or stands over 1.2 Å above one and clearly further from the slab, so an upright one counts. Any other is called flat, and can be tilted, puckered or even three-dimensional. Either may be a saddle. This method missed our own marks against measurements. In r²SCAN+rVV10, dimers' binding on metals had a median error of 47% (0.09 eV; always guessing the measured median gives 34%), too strong in 6 of 14, with the right sign in 10 of 11 changes over 0.1 eV. Lone atoms' binding, nearly all on metals, had a median error of 26% (0.53 eV; always guessing the measured median gives 15%), too strong in 21 of 26, with the right sign in 48 of 62 changes over 0.1 eV. Whether the flat cluster of six is the lower gave the observed wetting in 50 of 59 pairs, and wrongly said 'wets' in 9 and 'does not wet' in 0, while guessing that metals alone are wetted gets 50. No nitride, silica or passivated face was among these. The search can miss a form's lowest cluster, and the slab, its mesh or a sheet's cell can be too small. A search of twice the effort from another seed, on 25 random pairs whose surface mostly stays intact, ended over 0.1 eV lower for 8 of 129 structures and as much higher for 1 (by at most 1.2 eV, or 11% of that one's binding against free atoms). It found 6 forms that the first hadn't, and missed 3. With a denser mesh (and a metal one layer thicker) or a wider sheet, the binding per atom of 12 clusters of four against free atoms moved by at most 0.09 eV (2%). Heaped less flat moved by at most 0.11 eV (10% of its mean size), but for one case whose new search missed the lowest heap, by 2.0 eV."], "members": [{"member": "2 atoms", "note": "Its own record lists doubts.", "PBEsol": 0.7, "r²SCAN+rVV10": 0.65, "RPBE": 0.76}, {"member": "3 atoms", "note": "Its own record lists doubts.", "PBEsol": 0.59, "r²SCAN+rVV10": 0.53, "RPBE": 0.56}, {"member": "4 atoms", "note": "Its own record lists doubts.", "PBEsol": 0.52, "r²SCAN+rVV10": 0.46, "RPBE": 0.51}, {"member": "5 atoms", "note": "Its own record lists doubts.", "PBEsol": 0.45, "r²SCAN+rVV10": 0.39, "RPBE": 0.47}, {"member": "6 atoms", "note": "Its own record lists doubts.", "PBEsol": 0.46, "r²SCAN+rVV10": 0.4, "RPBE": 0.45}], "agreement": {"margin": 0.04, "all methods": {"on_each_member's_sign": {"agree": 5, "disagree": 0}, "on_each_pair's_order": {"agree": 8, "disagree": 0, "too_close_to_tell": 2}}, "r²SCAN+rVV10 against PBEsol": {"on_each_member's_sign": {"agree": 5, "disagree": 0}, "on_each_pair's_order": {"agree": 9, "disagree": 0, "too_close_to_tell": 1}, "mean_difference": -0.058, "mean_absolute_difference_as_percent_of_the_mean_size": 10.7, "mean_absolute_difference_in_changes_between_members_as_percent_of_their_mean_size": 3.2}, "RPBE against PBEsol": {"on_each_member's_sign": {"agree": 5, "disagree": 0}, "on_each_pair's_order": {"agree": 8, "disagree": 0, "too_close_to_tell": 2}, "mean_difference": 0.006, "mean_absolute_difference_as_percent_of_the_mean_size": 4.8, "mean_absolute_difference_in_changes_between_members_as_percent_of_their_mean_size": 33.3}}}, {"quantity": "heaped less flat, for the whole cluster (positive if flat is lower), in eV", "methods_and_checks": ["Slab DFT in our DFT code, on the lowest flat and heaped clusters that a search with learned potentials and DFT found. Each semilocal method relaxed those, and any hybrid's or VASP's values are single points. A positive binding is a gain. One that breaks or much stretches a bond of the slab counts as reacted, and is used only where no other was found, or where most clusters react. A cluster is heaped if an atom sits on top of others, or stands over 1.2 Å above one and clearly further from the slab, so an upright one counts. Any other is called flat, and can be tilted, puckered or even three-dimensional. Either may be a saddle. This method missed our own marks against measurements. In r²SCAN+rVV10, dimers' binding on metals had a median error of 47% (0.09 eV; always guessing the measured median gives 34%), too strong in 6 of 14, with the right sign in 10 of 11 changes over 0.1 eV. Lone atoms' binding, nearly all on metals, had a median error of 26% (0.53 eV; always guessing the measured median gives 15%), too strong in 21 of 26, with the right sign in 48 of 62 changes over 0.1 eV. Whether the flat cluster of six is the lower gave the observed wetting in 50 of 59 pairs, and wrongly said 'wets' in 9 and 'does not wet' in 0, while guessing that metals alone are wetted gets 50. No nitride, silica or passivated face was among these. The search can miss a form's lowest cluster, and the slab, its mesh or a sheet's cell can be too small. A search of twice the effort from another seed, on 25 random pairs whose surface mostly stays intact, ended over 0.1 eV lower for 8 of 129 structures and as much higher for 1 (by at most 1.2 eV, or 11% of that one's binding against free atoms). It found 6 forms that the first hadn't, and missed 3. With a denser mesh (and a metal one layer thicker) or a wider sheet, the binding per atom of 12 clusters of four against free atoms moved by at most 0.09 eV (2%). Heaped less flat moved by at most 0.11 eV (10% of its mean size), but for one case whose new search missed the lowest heap, by 2.0 eV."], "members": [{"member": "4 atoms", "note": "Its own record lists doubts.", "PBEsol": 2.14, "r²SCAN+rVV10": 2.17, "RPBE": 1.76}, {"member": "5 atoms", "note": "Its own record lists doubts.", "PBEsol": 1.14, "r²SCAN+rVV10": 1.33, "RPBE": 0.8}, {"member": "6 atoms", "note": "Its own record lists doubts.", "PBEsol": 0.9, "r²SCAN+rVV10": 0.98, "RPBE": 0.73}], "agreement": {"all methods": {"on_each_member's_sign": {"agree": 3, "disagree": 0}, "on_each_pair's_order": {"agree": 3, "disagree": 0}}, "r²SCAN+rVV10 against PBEsol": {"on_each_member's_sign": {"agree": 3, "disagree": 0}, "on_each_pair's_order": {"agree": 3, "disagree": 0}, "mean_difference": 0.1, "mean_absolute_difference_as_percent_of_the_mean_size": 7.2, "mean_absolute_difference_in_changes_between_members_as_percent_of_their_mean_size": 12.9}, "RPBE against PBEsol": {"on_each_member's_sign": {"agree": 3, "disagree": 0}, "on_each_pair's_order": {"agree": 3, "disagree": 0}, "mean_difference": -0.297, "mean_absolute_difference_as_percent_of_the_mean_size": 21.3, "mean_absolute_difference_in_changes_between_members_as_percent_of_their_mean_size": 16.9}}}]}